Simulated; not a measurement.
{"series": "Wet etching by HF₂⁻, with 3 further water molecules: Si–GeH₃, with OH or F on the centre", "what_changes": "the number of F groups on the centre", "about": "These values are gathered from the members' own records, and the series may have further members that aren't given here. A pair of members is compared in the methods that have both. The methods disagree on it if two put it in opposite orders, each by more than any stated margin, and it's otherwise too close to tell if one is within that margin. Signs are counted likewise. A percentage is null where the mean size is within the margin. Agreement between methods doesn't show that they're right.", "quantities": [{"quantity": "the free-energy barrier at 25 °C, in kJ/mol, as the largest rise from the separate reactants, their complex or an intermediate", "methods_and_checks": ["Each cluster is a free molecule, whose name gives the bond that breaks after a dash, or as atoms 1 and 2 of its SMILES, and one step's rate isn't a film's etch rate. The functionals' values are def2-TZVPD single points by PySCF 2.15.1, in SMD water unless another continuum is named, on B3LYP-D4's structures, which a learned potential proposed, and with B3LYP-D4's vibrations. Any CCSD(T) is Psi4 1.11's DLPNO, with MP2's correction to the basis limit and ωB97M-V's solvation. The separate reactants are the cluster alone, and the etchant with its waters, each at 1 mol/L but for water, which is pure. Every method's barrier is along the path whose top is the lowest found by ωB97M-V, though it may start from a minimum beside that path, and every method's highest free energy is on that same path, which needn't be the lowest by the other methods. These calculations missed their check against measurements. ωB97M-V's barriers are 13 kJ/mol (17%) off on average for molecules in water, and order 49 of 53 clearly different pairs rightly, but its differences are about as far off as the measured ones are large. Against films' etch rates it's 27 kJ/mol (30%) off for Si, Ge and their compounds, and 44 (54%) too low for metals' oxides. It orders only 24 of 35 clear pairs of films rightly, and wrongly makes nitride faster than silica in dilute HF, and Ge slower than Si in H₂O₂."], "members": [{"member": "Si(OH)₃–GeH₃", "note": "Associative.", "ωB97M-V": 50.0, "PBE0-D3(BJ)": 54.0, "r²SCAN-D4": 44.1, "LC-ωPBE-D3(BJ)": 72.9, "ωB97M-V in C-PCM": 47.2}, {"member": "Si(OH)₂F–GeH₃", "note": "Associative.", "ωB97M-V": 50.4, "PBE0-D3(BJ)": 52.5, "r²SCAN-D4": 41.7, "LC-ωPBE-D3(BJ)": 78.7, "ωB97M-V in C-PCM": 40.7}, {"member": "Si(OH)F₂–GeH₃", "note": "Associative.", "ωB97M-V": 42.8, "PBE0-D3(BJ)": 48.3, "r²SCAN-D4": 37.3, "LC-ωPBE-D3(BJ)": 67.7, "ωB97M-V in C-PCM": 46.6}, {"member": "SiF₃–GeH₃", "note": "Associative. Its record lists a doubt.", "ωB97M-V": 37.2, "PBE0-D3(BJ)": 44.7, "r²SCAN-D4": 35.8, "LC-ωPBE-D3(BJ)": 62.7, "ωB97M-V in C-PCM": 45.6}], "agreement": {"margin": 4.0, "all methods": {"on_each_member's_sign": {"agree": 4, "disagree": 0}, "on_each_pair's_order": {"agree": 0, "disagree": 3, "too_close_to_tell": 3}}, "PBE0-D3(BJ) against ωB97M-V": {"on_each_member's_sign": {"agree": 4, "disagree": 0}, "on_each_pair's_order": {"agree": 4, "disagree": 0, "too_close_to_tell": 2}, "mean_difference": 4.78, "mean_absolute_difference_as_percent_of_the_mean_size": 10.6, "mean_absolute_difference_in_changes_between_members_as_percent_of_their_mean_size": 37.8}, "r²SCAN-D4 against ωB97M-V": {"on_each_member's_sign": {"agree": 4, "disagree": 0}, "on_each_pair's_order": {"agree": 4, "disagree": 0, "too_close_to_tell": 2}, "mean_difference": -5.38, "mean_absolute_difference_as_percent_of_the_mean_size": 11.9, "mean_absolute_difference_in_changes_between_members_as_percent_of_their_mean_size": 47.6}, "LC-ωPBE-D3(BJ) against ωB97M-V": {"on_each_member's_sign": {"agree": 4, "disagree": 0}, "on_each_pair's_order": {"agree": 5, "disagree": 0, "too_close_to_tell": 1}, "mean_difference": 25.4, "mean_absolute_difference_as_percent_of_the_mean_size": 56.3, "mean_absolute_difference_in_changes_between_members_as_percent_of_their_mean_size": 35.9}, "ωB97M-V in C-PCM against ωB97M-V": {"on_each_member's_sign": {"agree": 4, "disagree": 0}, "on_each_pair's_order": {"agree": 0, "disagree": 2, "too_close_to_tell": 4}, "mean_difference": -0.075, "mean_absolute_difference_as_percent_of_the_mean_size": 13.7, "mean_absolute_difference_in_changes_between_members_as_percent_of_their_mean_size": 130.1}}}, {"quantity": "the path's highest free energy above the separate reactants at 25 °C, in kJ/mol", "methods_and_checks": ["Each cluster is a free molecule, whose name gives the bond that breaks after a dash, or as atoms 1 and 2 of its SMILES, and one step's rate isn't a film's etch rate. The functionals' values are def2-TZVPD single points by PySCF 2.15.1, in SMD water unless another continuum is named, on B3LYP-D4's structures, which a learned potential proposed, and with B3LYP-D4's vibrations. Any CCSD(T) is Psi4 1.11's DLPNO, with MP2's correction to the basis limit and ωB97M-V's solvation. The separate reactants are the cluster alone, and the etchant with its waters, each at 1 mol/L but for water, which is pure. Every method's barrier is along the path whose top is the lowest found by ωB97M-V, though it may start from a minimum beside that path, and every method's highest free energy is on that same path, which needn't be the lowest by the other methods. These calculations missed their check against measurements. ωB97M-V's barriers are 13 kJ/mol (17%) off on average for molecules in water, and order 49 of 53 clearly different pairs rightly, but its differences are about as far off as the measured ones are large. Against films' etch rates it's 27 kJ/mol (30%) off for Si, Ge and their compounds, and 44 (54%) too low for metals' oxides. It orders only 24 of 35 clear pairs of films rightly, and wrongly makes nitride faster than silica in dilute HF, and Ge slower than Si in H₂O₂."], "members": [{"member": "Si(OH)₃–GeH₃", "ωB97M-V": 50.0, "PBE0-D3(BJ)": 54.0, "r²SCAN-D4": 44.1, "LC-ωPBE-D3(BJ)": 72.9, "ωB97M-V in C-PCM": 47.2}, {"member": "Si(OH)₂F–GeH₃", "ωB97M-V": 50.4, "PBE0-D3(BJ)": 52.5, "r²SCAN-D4": 41.7, "LC-ωPBE-D3(BJ)": 78.7, "ωB97M-V in C-PCM": 40.7}, {"member": "Si(OH)F₂–GeH₃", "ωB97M-V": 42.6, "PBE0-D3(BJ)": 48.3, "r²SCAN-D4": 32.3, "LC-ωPBE-D3(BJ)": 67.7, "ωB97M-V in C-PCM": 38.4}, {"member": "SiF₃–GeH₃", "ωB97M-V": 33.6, "PBE0-D3(BJ)": 42.4, "r²SCAN-D4": 28.1, "LC-ωPBE-D3(BJ)": 62.7, "ωB97M-V in C-PCM": 37.6}], "agreement": {"margin": 4.0, "all methods": {"on_each_member's_sign": {"agree": 4, "disagree": 0}, "on_each_pair's_order": {"agree": 2, "disagree": 1, "too_close_to_tell": 3}}, "PBE0-D3(BJ) against ωB97M-V": {"on_each_member's_sign": {"agree": 4, "disagree": 0}, "on_each_pair's_order": {"agree": 5, "disagree": 0, "too_close_to_tell": 1}, "mean_difference": 5.15, "mean_absolute_difference_as_percent_of_the_mean_size": 11.7, "mean_absolute_difference_in_changes_between_members_as_percent_of_their_mean_size": 37.7}, "r²SCAN-D4 against ωB97M-V": {"on_each_member's_sign": {"agree": 4, "disagree": 0}, "on_each_pair's_order": {"agree": 5, "disagree": 0, "too_close_to_tell": 1}, "mean_difference": -7.6, "mean_absolute_difference_as_percent_of_the_mean_size": 17.2, "mean_absolute_difference_in_changes_between_members_as_percent_of_their_mean_size": 29.8}, "LC-ωPBE-D3(BJ) against ωB97M-V": {"on_each_member's_sign": {"agree": 4, "disagree": 0}, "on_each_pair's_order": {"agree": 5, "disagree": 0, "too_close_to_tell": 1}, "mean_difference": 26.4, "mean_absolute_difference_as_percent_of_the_mean_size": 59.7, "mean_absolute_difference_in_changes_between_members_as_percent_of_their_mean_size": 37.7}, "ωB97M-V in C-PCM against ωB97M-V": {"on_each_member's_sign": {"agree": 4, "disagree": 0}, "on_each_pair's_order": {"agree": 2, "disagree": 0, "too_close_to_tell": 4}, "mean_difference": -3.17, "mean_absolute_difference_as_percent_of_the_mean_size": 11.7, "mean_absolute_difference_in_changes_between_members_as_percent_of_their_mean_size": 73.5}}}]}